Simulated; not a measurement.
{"material": "P6₃mc CdSe(11-20) on R-3m MgAl₂Se₄(0001)", "family": "junctions of semiconductors and insulators", "design": {"substrate": "MgAl2Se4", "film": "CdSe", "fit": 1}, "method": "One abrupt interface between two stoichiometric slabs in vacuum, at 0 K, with the film strained to the substrate. Indices are on the axes of each space group's standard setting. Each crystal was relaxed beforehand in r²SCAN+rVV10 in VASP. The learned potential PET-MAD ranked its faces and endings, and with D3 chose the arrangement, and but for magnetic metals and some other magnets set the film's thinning and inner displacements and each slab's far face, which DFT holds as they are. r²SCAN+rVV10 in our DFT code (PAW, 480 eV, dipole correction) relaxed up to 6 Å on each side of the interface, and the same atoms of each slab alone, for up to three pairs of endings. The values are those of the pair with the highest work of separation less the cost of its two cuts, which is the potential's less what the bare slabs gain in DFT. Band edges are those of the unstrained bulk crystals in HSE06, plus any spin–orbit shift from r²SCAN in VASP, lined up by the atoms' potentials in each slab's middle, and followed to the interface along any field there.", "check_against_measurements": {"summary": "The valence offsets were compared with published measurements on 103 pairs, whatever face was measured, and the conduction offsets on 40, many of them derived from measured gaps. They were 0.91 and 0.93 eV off (root mean square). Half of the valence offsets were within 0.38 eV, but 19 missed by over 1 eV, and the worst by 3.9 eV. Sorted afterwards, those with a face that is said to be made neutral by a partly filled plane, or with a warning of a field, did no better than predicting no change, and those with a gap of over 6 eV were about 1.2 eV off. The work and the dipole are unchecked. About a fifth of the library was added after this comparison: most of its magnets, ordered alloys and semimetals, every crystal of over 24 atoms, and those with Pr, Nd or a noble gas.", "properties": {"valence offset": {"bar": "missed, with a mean error in a change of 0.92 eV, against a bar of 0.35 and 1.76 for predicting no change", "least_change_taken_as_resolved": "0.95 eV"}, "conduction offset": {"bar": "missed, with a mean error in a change of 0.70 eV, against a bar of 0.35 and 1.42 for predicting no change", "least_change_taken_as_resolved": "0.95 eV"}}}, "known_limit": "Our DFT code often warns that a k-mesh, which is shifted off Γ, lacks the crystal's symmetry. For 107 bulk crystals with that warning, the HSE06 gaps were within 0.1 eV of VASP's. Its effect on the slabs is untested.", "warnings": ["Nothing tests how far the two crystals would react in time, or whether this interface could be grown. Other faces, endings or oxygen contents can give very different values."], "substrate": {"formula": "MgAl2Se4", "space_group": "R-3m", "lattice_lengths_A": [3.874, 3.874, 38.571], "face": "(0001)", "cells_in_the_ending": 1, "outer_planes_before_relaxing": "Se, Al at 1.1 Å", "on_the_relaxed_bare_face": "each element's outermost atom lies at a depth of 0.0 Å for Se, 1.1 Å for Al and 4.8 Å for Mg", "hse06_gap_eV": 1.96, "r2scan_rvv10_gap_without_spin_orbit_coupling_eV": 1.75, "spin_orbit_coupling_included": true, "bare_ionisation_energy_eV": 5.39, "bare_electron_affinity_eV": 3.43}, "film": {"formula": "CdSe", "space_group": "P6_3mc", "lattice_lengths_A": [4.328, 4.328, 7.049], "face": "(11-20)", "cells_in_the_ending": 1, "outer_planes_before_relaxing": "Cd₂Se₂, Cd₂Se₂ at 2.2 Å", "on_the_relaxed_bare_face": "each element's outermost atom lies at a depth of 0.0 Å for Se and 0.7 Å for Cd", "note": "The lattice lengths are the unstrained crystal's, and the bare levels the strained film's.", "hse06_gap_eV": 1.46, "r2scan_rvv10_gap_without_spin_orbit_coupling_eV": 1.08, "spin_orbit_coupling_included": true, "bare_ionisation_energy_eV": 6.12, "bare_electron_affinity_eV": 4.67}, "fit": "1 cell of CdSe(11-20) on 4 of MgAl₂Se₄(0001), with [0001] along [10-10], in 52.0 Å² and 100 atoms; the film is strained by +3.4% and −4.8% in the plane and +0.5% along its normal", "values": {"valence_offset_eV": -0.52, "conduction_offset_eV": -1.02, "work_of_separation_J_per_m2": 0.19, "shortest_distance_across_A": 3.64, "interface_dipole_eV": 0.22, "alignment": "staggered (type II), with the lower conduction edge in CdSe and the higher valence edge in MgAl₂Se₄"}, "standard_errors": {}, "definitions": {"valence_offset_eV": "The film's valence edge less the substrate's.", "conduction_offset_eV": "The film's conduction edge less the substrate's.", "work_of_separation_J_per_m2": "The energy to part the interface into two relaxed slabs, with the film still strained.", "shortest_distance_across_A": "The shortest distance between an atom of the substrate and one of the film.", "interface_dipole_eV": "How far joining raises the film's levels against the substrate's, from where a common vacuum level puts them."}, "search": ["the learned potential PET-MAD, with D3's dispersion, relaxed 32 placings, and has a work of separation of 0.21 J/m² for this one", "MgAl₂Se₄ ends, before relaxing and in one cell of its face, in Se, Al at 1.1 Å", "CdSe ends, before relaxing and in one cell of its face, in Cd₂Se₂, Cd₂Se₂ at 2.2 Å"], "other_endings": [], "bonding": "shortest distance across 3.64 Å (Se–Se, the film's atom first); contacts within 1.17 times their covalent radii and 0.7 Å of both atoms' shortest: none", "structure": {"cell_A": [[0.0, 6.71, 0.0], [-7.748, 0.0, 0.0], [0.0, 0.0, 61.44]], "symbols": "Se Al Se Mg Se Al Se Se Al Se Mg Se Al Se Se Al Se Mg Se Al Se Se Al Se Mg Se Al Se Se Al Se Mg Se Al Se Se Al Se Mg Se Al Se Se Al Se Mg Se Al Se Se Al Se Mg Se Al Se Cd Cd Se Se Cd Cd Se Se Cd Cd Se Se Cd Cd Se Se Cd Cd Se Se Cd Cd Se Se Cd Cd Se Se Cd Cd Se Se Cd Cd Se Se Cd Cd Se Se Cd Cd Se Se", "substrate_atoms": 56, "positions_from_the_learned_potential_A": [[-1.93, 1.1, 6.94], [-3.87, 2.22, 8.0], [-3.87, 2.24, 10.28], [-1.94, 1.12, 11.71], [-1.94, 3.36, 13.15], [-3.87, 0.0, 15.43], [-1.94, 1.12, 16.48], [-1.94, 3.36, 19.8], [-1.94, 1.12, 20.85], [-1.94, 1.12, 23.14], [-3.87, 0.0, 24.57], [-3.88, 2.23, 25.99], [-3.87, 2.19, 28.28], [-3.86, 6.67, 29.36], [-3.87, 4.46, 6.94], [-5.81, 5.58, 8.0], [-5.81, 5.59, 10.28], [-3.87, 4.47, 11.71], [-3.87, 6.71, 13.15], [-5.81, 3.36, 15.43], [-3.87, 4.47, 16.48], [-3.87, 6.71, 19.8], [-3.87, 4.47, 20.85], [-3.87, 4.47, 23.14], [-5.81, 3.36, 24.57], [-5.81, 5.59, 26.02], [-5.78, 5.56, 28.31], [-5.8, 3.33, 29.35], [-5.81, 1.1, 6.94], [-7.75, 2.22, 8.0], [-7.75, 2.24, 10.28], [-5.81, 1.12, 11.71], [-5.81, 3.36, 13.15], [-0.0, 0.0, 15.43], [-5.81, 1.12, 16.48], [-5.81, 3.36, 19.8], [-5.81, 1.12, 20.85], [-5.81, 1.12, 23.14], [0.0, 0.0, 24.57], [-7.74, 2.23, 26.01], [-0.01, 2.24, 28.3], [-7.72, 6.71, 29.33], [-7.74, 4.46, 6.94], [-1.93, 5.58, 8.0], [-1.94, 5.59, 10.28], [0.0, 4.47, 11.71], [-0.0, 6.71, 13.15], [-1.94, 3.36, 15.43], [-7.75, 4.47, 16.48], [-0.0, 6.71, 19.8], [0.0, 4.47, 20.85], [-7.75, 4.47, 23.14], [-1.94, 3.36, 24.57], [-1.94, 5.58, 26.0], [-1.94, 5.56, 28.29], [-1.97, 3.33, 29.35], [-5.94, 3.25, 53.79], [-7.65, 6.61, 53.79], [-5.38, 0.85, 54.5], [-0.47, 4.2, 54.5], [-1.62, 3.55, 52.25], [-4.22, 0.2, 52.25], [-1.64, 0.9, 52.12], [-4.21, 4.26, 52.12], [-5.53, 3.54, 49.95], [-0.32, 0.19, 49.94], [-5.52, 0.91, 50.02], [-0.33, 4.26, 50.02], [-1.64, 3.57, 47.82], [-4.21, 0.21, 47.82], [-1.66, 0.93, 47.82], [-4.19, 4.29, 47.82], [-5.51, 3.57, 45.64], [-0.34, 0.21, 45.64], [-5.53, 0.93, 45.64], [-0.32, 4.29, 45.64], [-1.64, 3.57, 43.47], [-4.21, 0.21, 43.46], [-1.66, 0.93, 43.46], [-4.19, 4.29, 43.47], [-5.51, 3.57, 41.29], [-0.34, 0.21, 41.29], [-5.53, 0.93, 41.29], [-0.32, 4.29, 41.29], [-1.64, 3.57, 39.11], [-4.21, 0.21, 39.11], [-1.66, 0.93, 39.11], [-4.19, 4.29, 39.11], [-5.52, 3.56, 36.97], [-0.32, 0.22, 36.97], [-5.52, 0.92, 36.92], [-0.33, 4.29, 36.93], [-1.61, 3.6, 34.7], [-4.23, 0.22, 34.69], [-1.66, 0.96, 34.79], [-4.2, 4.28, 34.8], [-5.93, 3.33, 33.1], [-7.67, 6.68, 33.11], [-5.39, 0.9, 32.45], [-0.47, 4.25, 32.45]], "relaxed_positions_A": [[-1.93, 1.1, 6.94], [-3.87, 2.22, 8.0], [-3.87, 2.24, 10.28], [-1.94, 1.12, 11.71], [-1.94, 3.36, 13.15], [-3.87, 0.0, 15.43], [-1.94, 1.12, 16.48], [-1.94, 3.36, 19.8], [-1.94, 1.12, 20.85], [-1.94, 1.12, 23.14], [-3.87, 0.0, 24.57], [-3.88, 2.23, 26.0], [-3.87, 2.21, 28.28], [-3.86, 6.68, 29.33], [-3.87, 4.46, 6.94], [-5.81, 5.58, 8.0], [-5.81, 5.59, 10.28], [-3.87, 4.47, 11.71], [-3.87, 6.71, 13.15], [-5.81, 3.36, 15.43], [-3.87, 4.47, 16.48], [-3.87, 6.71, 19.8], [-3.87, 4.47, 20.85], [-3.87, 4.47, 23.14], [-5.81, 3.36, 24.57], [-5.82, 5.59, 26.02], [-5.81, 5.57, 28.3], [-5.8, 3.33, 29.36], [-5.81, 1.1, 6.94], [-7.75, 2.22, 8.0], [-7.75, 2.24, 10.28], [-5.81, 1.12, 11.71], [-5.81, 3.36, 13.15], [0.0, 0.0, 15.43], [-5.81, 1.12, 16.48], [-5.81, 3.36, 19.8], [-5.81, 1.12, 20.85], [-5.81, 1.12, 23.14], [0.0, 0.0, 24.57], [-7.75, 2.23, 26.02], [-0.02, 2.22, 28.3], [-7.76, 6.7, 29.35], [-7.74, 4.46, 6.94], [-1.93, 5.58, 8.0], [-1.94, 5.59, 10.28], [0.0, 4.47, 11.71], [0.0, 6.71, 13.15], [-1.94, 3.36, 15.43], [-7.75, 4.47, 16.48], [0.0, 6.71, 19.8], [0.0, 4.47, 20.85], [-7.75, 4.47, 23.14], [-1.94, 3.36, 24.57], [-1.93, 5.59, 25.99], [-1.93, 5.57, 28.28], [-1.96, 3.34, 29.33], [-5.94, 3.27, 53.83], [-7.65, 6.63, 53.82], [-5.37, 0.87, 54.53], [-0.47, 4.22, 54.53], [-1.62, 3.57, 52.28], [-4.22, 0.22, 52.28], [-1.64, 0.92, 52.15], [-4.2, 4.28, 52.16], [-5.53, 3.56, 49.98], [-0.31, 0.21, 49.98], [-5.51, 0.93, 50.05], [-0.33, 4.28, 50.05], [-1.64, 3.59, 47.85], [-4.21, 0.23, 47.85], [-1.66, 0.95, 47.85], [-4.19, 4.31, 47.85], [-5.51, 3.59, 45.67], [-0.34, 0.23, 45.67], [-5.53, 0.95, 45.67], [-0.32, 4.31, 45.67], [-1.64, 3.59, 43.5], [-4.21, 0.23, 43.5], [-1.66, 0.95, 43.5], [-4.19, 4.31, 43.5], [-5.51, 3.59, 41.32], [-0.34, 0.23, 41.32], [-5.53, 0.95, 41.32], [-0.32, 4.31, 41.32], [-1.64, 3.59, 39.14], [-4.21, 0.23, 39.14], [-1.66, 0.95, 39.14], [-4.19, 4.31, 39.14], [-5.52, 3.59, 37.0], [-0.32, 0.23, 37.0], [-5.52, 0.95, 36.97], [-0.32, 4.3, 36.97], [-1.61, 3.61, 34.75], [-4.22, 0.26, 34.75], [-1.65, 0.96, 34.84], [-4.18, 4.32, 34.83], [-5.91, 3.35, 33.14], [-7.67, 6.7, 33.14], [-5.37, 0.92, 32.51], [-0.47, 4.28, 32.51]], "largest_force_eV_per_A": 0.077}, "run_times": ["structure search with the learned potential PET-MAD and D3 (100 atoms): 182 s on 16 vCPUs (AMD EPYC).", "r²SCAN+rVV10 potentials and edges of a bulk crystal in our DFT code, 2 runs (4 to 7 atoms): 6 to 10 s each on 16 vCPUs (AMD EPYC).", "HSE06 band edges of a bulk crystal in our DFT code, 2 runs (4 to 7 atoms): 10 to 26 s each on 16 vCPUs (AMD EPYC, Intel Xeon).", "r²SCAN+rVV10 relaxation of a slab in our DFT code, 3 runs (44 to 100 atoms): 87 to 492 s each on 16 vCPUs (Intel Xeon).", "r²SCAN+rVV10 single point of a slab in our DFT code, 3 runs (44 to 100 atoms): 65 to 212 s each on 16 vCPUs (Intel Xeon)."]}